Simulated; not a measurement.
{"material": "P-4m2 Ga₂AsP(112) [zincblende (110)] on Ia-3 Y₂O₃(110)", "family": "junctions of semiconductors and insulators", "design": {"substrate": "Y2O3", "film": "Ga2AsP", "fit": 1}, "method": "One abrupt interface between two stoichiometric slabs in vacuum, at 0 K, with the film strained to the substrate. Indices are on the axes of each space group's standard setting. Each crystal was relaxed beforehand in r²SCAN+rVV10 in VASP. The learned potential PET-MAD ranked its faces and endings, and with D3 chose the arrangement, and but for magnetic metals and some other magnets set the film's thinning and inner displacements and each slab's far face, which DFT holds as they are. r²SCAN+rVV10 in our DFT code (PAW, 480 eV, dipole correction) relaxed up to 6 Å on each side of the interface, and the same atoms of each slab alone, for up to three pairs of endings. The values are those of the pair with the highest work of separation less the cost of its two cuts, which is the potential's less what the bare slabs gain in DFT. Band edges are those of the unstrained bulk crystals in HSE06, plus any spin–orbit shift from r²SCAN in VASP, lined up by the atoms' potentials in each slab's middle, and followed to the interface along any field there.", "check_against_measurements": {"summary": "The valence offsets were compared with published measurements on 103 pairs, whatever face was measured, and the conduction offsets on 40, many of them derived from measured gaps. They were 0.91 and 0.93 eV off (root mean square). Half of the valence offsets were within 0.38 eV, but 19 missed by over 1 eV, and the worst by 3.9 eV. Sorted afterwards, those with a face that is said to be made neutral by a partly filled plane, or with a warning of a field, did no better than predicting no change, and those with a gap of over 6 eV were about 1.2 eV off. The work and the dipole are unchecked. About a fifth of the library was added after this comparison: most of its magnets, ordered alloys and semimetals, every crystal of over 24 atoms, and those with Pr, Nd or a noble gas.", "properties": {"valence offset": {"bar": "missed, with a mean error in a change of 0.92 eV, against a bar of 0.35 and 1.76 for predicting no change", "least_change_taken_as_resolved": "0.95 eV"}, "conduction offset": {"bar": "missed, with a mean error in a change of 0.70 eV, against a bar of 0.35 and 1.42 for predicting no change", "least_change_taken_as_resolved": "0.95 eV"}}}, "warnings": ["Only those faces of Y₂O₃ that have small cells were tried, so it may have one of lower energy.", "Ga₂AsP is a small ordered cell, which stands for a crystal whose mixed atoms are usually disordered. Its gap and band edges may differ from a random one's by a few tenths of an eV.", "Nothing tests how far the two crystals would react in time, or whether this interface could be grown. Other faces, endings or oxygen contents can give very different values."], "substrate": {"formula": "Y2O3", "space_group": "Ia-3", "lattice_lengths_A": [10.585, 10.585, 10.585], "face": "(110)", "cells_in_the_ending": 1, "outer_planes_before_relaxing": "Y₃O₃, YO₃ at 0.4 Å, YO₃ at 1.9 Å, Y₃O₂ at 2.2 Å", "on_the_relaxed_bare_face": "each element's outermost atom lies at a depth of 0.0 Å for O and 0.1 Å for Y", "hse06_gap_eV": 5.68, "r2scan_rvv10_gap_without_spin_orbit_coupling_eV": 4.61, "spin_orbit_coupling_included": true, "bare_ionisation_energy_eV": 5.92, "bare_electron_affinity_eV": 0.25}, "film": {"formula": "Ga2AsP", "space_group": "P-4m2", "lattice_lengths_A": [3.912, 3.912, 5.561], "face": "(112)", "cells_in_the_ending": 1, "outer_planes_before_relaxing": "Ga₂AsP, Ga₂AsP at 2.0 Å", "on_the_relaxed_bare_face": "each element's outermost atom lies at a depth of 0.0 Å for As, 0.1 Å for P and 0.7 Å for Ga", "note": "The lattice lengths are the unstrained crystal's, and the bare levels the strained film's.", "hse06_gap_eV": 1.76, "r2scan_rvv10_gap_without_spin_orbit_coupling_eV": 1.45, "spin_orbit_coupling_included": true, "bare_ionisation_energy_eV": 5.27, "bare_electron_affinity_eV": 3.51}, "fit": "2 cells of Ga₂AsP(112) on 1 of Y₂O₃(110), with [02-1] along [1-1-1], in 79.2 Å² and 196 atoms; the film is strained by −4.3% and −4.6% in the plane and +2.9% along its normal", "values": {"valence_offset_eV": 3.56, "conduction_offset_eV": -0.36, "work_of_separation_J_per_m2": 1.43, "shortest_distance_across_A": 1.92, "interface_dipole_eV": 2.9, "alignment": "straddling (type I), with the lower conduction edge in Ga₂AsP and the higher valence edge in Ga₂AsP"}, "standard_errors": {"work_of_separation_J_per_m2": 0.03, "valence_offset_eV": 0.29, "conduction_offset_eV": 0.29, "interface_dipole_eV": 0.37, "shortest_distance_across_A": 0.01}, "definitions": {"valence_offset_eV": "The film's valence edge less the substrate's.", "conduction_offset_eV": "The film's conduction edge less the substrate's.", "work_of_separation_J_per_m2": "The energy to part the interface into two relaxed slabs, with the film still strained.", "shortest_distance_across_A": "The shortest distance between an atom of the substrate and one of the film.", "interface_dipole_eV": "How far joining raises the film's levels against the substrate's, from where a common vacuum level puts them.", "standard_errors": "Rough allowances for tied endings, a field in a slab, charge in r²SCAN's bands or a semimetal's gap on the k-mesh. They aren't statistical, and leave out the method's own error."}, "search": ["the learned potential PET-MAD, with D3's dispersion, relaxed 64 placings of 2 pairs of endings, and has a work of separation of 1.48 J/m² for this one", "Y₂O₃ ends, before relaxing and in one cell of its face, in Y₃O₃, YO₃ at 0.4 Å, YO₃ at 1.9 Å, Y₃O₂ at 2.2 Å", "Ga₂AsP ends, before relaxing and in one cell of its face, in Ga₂AsP, Ga₂AsP at 2.0 Å", "Ga₂AsP's indices are on its ordered cell's axes, and its (112) is the (110) face of its parent zincblende"], "other_endings": ["in the same DFT with Y₂O₃ ending in YO₃, Y₃O₂ at 0.4 Å, O at 0.6 Å, Y₃O₃ at 2.1 Å, which ranks 0.06 J/m² behind: valence offset +2.98 eV, conduction offset −0.94 eV, dipole +2.16 eV and work of separation 1.37 J/m², with a bare ionisation energy of 6.09 eV for Y₂O₃ and Ga–O nearest across (its joined cell's furthest atom, of Ga, moved 0.54 Å)", "another pair of endings ties with the first, in this ranking or in the potential's alone, so its values could have come first"], "bonding": "shortest distance across 1.92 Å (Ga–O, the film's atom first); contacts within 1.17 times their covalent radii and 0.7 Å of both atoms' shortest: Ga–O 5.0 per nm² at 1.92–2.03 Å, P–Y 2.5 per nm² at 2.74–2.82 Å, As–Y 2.5 per nm² at 2.85–2.91 Å", "structure": {"cell_A": [[9.167, 0.0, 0.0], [-3.056, 8.643, 0.0], [0.0, 0.0, 56.0]], "symbols": "O Y O O Y Y O O Y O Y O O O Y Y O O O Y O Y O O Y Y O O Y O Y O O O Y Y O O O Y O Y O O Y Y O O Y O Y O O O Y Y O O O Y O Y O O Y Y O O Y O Y O O O Y Y O O O Y O Y O O Y Y O O Y O Y O O O Y Y O O O Y Ga As P Ga Ga As P Ga Ga As P Ga Ga As P Ga Ga As P Ga Ga As P Ga Ga As P Ga Ga As P Ga Ga As P Ga Ga As P Ga Ga As P Ga Ga As P Ga Ga As P Ga Ga As P Ga Ga As P Ga Ga As P Ga Ga As P Ga Ga As P Ga Ga As P Ga Ga As P Ga Ga As P Ga Ga As P Ga Ga As P Ga Ga As P Ga", "substrate_atoms": 100, "positions_from_the_learned_potential_A": [[0.86, 4.26, 7.19], [4.31, 0.22, 7.38], [3.83, 2.34, 7.26], [6.65, 5.92, 7.41], [1.54, 2.23, 7.56], [4.61, 6.53, 7.59], [2.45, 6.98, 7.45], [-0.66, 1.96, 7.76], [-1.24, 4.17, 7.74], [2.27, 0.02, 7.8], [1.72, 5.35, 8.9], [5.25, 7.83, 9.14], [5.25, 0.82, 9.2], [4.04, 5.23, 9.18], [4.41, 3.0, 9.29], [-1.72, 7.27, 9.21], [6.6, 3.38, 9.43], [2.09, 3.11, 9.48], [-0.47, 5.4, 9.44], [7.48, 1.26, 9.54], [-0.73, 8.54, 10.85], [4.38, 6.63, 10.97], [2.06, 6.44, 10.92], [-0.46, 2.31, 11.12], [-1.51, 4.33, 11.19], [4.58, 0.0, 11.2], [6.59, 6.34, 11.25], [4.05, 2.21, 11.42], [1.74, 2.03, 11.42], [6.85, 0.08, 11.51], [-1.33, 7.42, 12.81], [6.58, 3.24, 12.89], [4.05, 5.59, 12.9], [-0.47, 5.26, 12.97], [1.73, 5.68, 13.05], [7.84, 1.36, 13.05], [2.06, 3.47, 13.13], [0.86, 7.84, 13.21], [0.86, 0.81, 13.22], [4.38, 3.38, 13.29], [3.92, 8.64, 14.6], [7.44, 4.46, 14.68], [-2.33, 6.71, 14.68], [3.78, 1.84, 14.84], [4.58, 6.48, 14.92], [1.53, 2.16, 14.92], [-0.73, 2.48, 15.0], [2.33, 6.25, 15.16], [1.73, 8.5, 15.17], [5.25, 4.33, 15.24], [7.84, 0.94, 16.55], [2.19, 3.52, 16.63], [-0.86, 5.12, 16.64], [0.99, 0.85, 16.71], [-1.73, 7.28, 16.79], [4.38, 2.96, 16.79], [0.47, 7.7, 16.88], [5.12, 7.38, 16.95], [5.64, 1.08, 16.96], [1.33, 5.54, 17.04], [5.38, 4.23, 18.35], [1.33, 2.3, 18.42], [8.17, 2.12, 18.43], [2.58, 6.62, 18.58], [4.58, 0.0, 18.67], [-1.53, 4.32, 18.67], [3.53, 2.02, 18.75], [-2.06, 6.52, 18.9], [4.78, 6.34, 18.91], [0.73, 4.41, 18.98], [4.76, 3.1, 20.32], [0.46, 7.57, 20.41], [1.01, 1.27, 20.41], [5.62, 0.93, 20.51], [7.82, 1.34, 20.49], [1.71, 5.68, 20.52], [5.11, 7.79, 20.61], [6.99, 3.51, 20.67], [3.89, 5.14, 20.68], [-1.75, 7.71, 20.75], [0.84, 4.3, 22.15], [4.33, 0.13, 22.2], [3.7, 2.31, 22.17], [6.8, 6.18, 22.36], [1.49, 2.13, 22.45], [4.51, 6.46, 22.41], [2.29, 6.86, 22.5], [8.48, 1.74, 22.62], [-1.39, 4.17, 22.6], [-0.92, 8.59, 22.78], [1.72, 5.27, 24.01], [5.21, 7.71, 24.51], [5.13, 0.76, 24.42], [3.83, 4.96, 23.68], [4.35, 3.0, 24.22], [-1.79, 7.24, 24.21], [6.43, 3.06, 23.73], [2.05, 3.09, 24.58], [-0.6, 5.4, 24.61], [7.32, 1.19, 24.33], [7.56, 1.2, 48.09], [5.4, 7.78, 48.81], [5.37, 1.37, 48.69], [-1.53, 7.74, 48.05], [4.75, 0.49, 46.58], [-0.59, 2.57, 46.44], [2.45, 0.43, 46.41], [4.84, 6.97, 46.54], [-1.36, 8.03, 44.46], [5.5, 1.47, 44.47], [5.5, 7.98, 44.47], [7.86, 1.54, 44.38], [4.77, 6.97, 42.48], [2.45, 0.41, 42.43], [-0.59, 2.6, 42.43], [4.81, 0.48, 42.38], [7.83, 1.56, 40.46], [5.52, 7.97, 40.42], [5.53, 1.52, 40.41], [-1.3, 8.03, 40.37], [4.79, 0.48, 38.45], [-0.59, 2.56, 38.4], [2.48, 0.43, 38.4], [4.82, 6.95, 38.35], [-1.32, 8.03, 36.43], [5.53, 1.48, 36.38], [5.55, 7.99, 36.38], [7.89, 1.54, 36.33], [4.8, 6.95, 34.41], [2.49, 0.39, 34.37], [-0.56, 2.58, 34.36], [4.84, 0.45, 34.32], [7.86, 1.54, 32.39], [5.55, 7.95, 32.35], [5.56, 1.5, 32.34], [4.85, 3.69, 32.3], [4.82, 0.5, 30.32], [-0.56, 2.56, 30.37], [2.52, 0.42, 30.36], [4.86, 6.92, 30.27], [-1.31, 8.04, 28.42], [5.5, 1.47, 28.21], [5.55, 7.97, 28.29], [7.86, 1.49, 28.36], [4.74, 6.91, 26.29], [5.55, 4.69, 26.28], [-0.59, 2.48, 26.4], [4.67, 0.18, 26.22], [1.45, 5.52, 48.09], [2.35, 3.46, 48.81], [-0.74, 5.7, 48.69], [4.58, 3.42, 48.05], [-1.36, 4.81, 46.58], [2.46, 6.89, 46.44], [5.5, 4.76, 46.41], [1.78, 2.65, 46.54], [4.75, 3.71, 44.46], [-0.61, 5.79, 44.47], [2.45, 3.66, 44.47], [1.75, 5.86, 44.38], [1.71, 2.65, 42.48], [5.51, 4.74, 42.43], [2.47, 6.93, 42.43], [-1.3, 4.8, 42.38], [1.72, 5.88, 40.46], [2.46, 3.65, 40.42], [-0.58, 5.84, 40.41], [4.82, 3.71, 40.37], [-1.33, 4.8, 38.45], [2.47, 6.88, 38.4], [5.54, 4.75, 38.4], [1.77, 2.62, 38.35], [4.79, 3.71, 36.43], [-0.58, 5.8, 36.38], [2.49, 3.67, 36.38], [1.78, 5.86, 36.33], [1.75, 2.63, 34.41], [5.54, 4.71, 34.37], [2.5, 6.9, 34.36], [-1.27, 4.77, 34.32], [1.75, 5.86, 32.39], [2.49, 3.63, 32.35], [-0.55, 5.82, 32.34], [-1.26, 8.01, 32.3], [-1.29, 4.8, 30.36], [2.51, 6.9, 30.38], [5.58, 4.74, 30.36], [1.8, 2.61, 30.26], [4.87, 3.77, 28.37], [-0.53, 5.81, 28.32], [2.55, 3.64, 28.3], [1.83, 5.82, 28.35], [1.67, 2.54, 26.36], [2.33, 0.28, 26.29], [2.47, 6.73, 26.33], [-1.24, 4.67, 26.3]], "relaxed_positions_A": [[0.86, 4.26, 7.19], [4.31, 0.22, 7.38], [3.83, 2.34, 7.26], [6.65, 5.92, 7.41], [1.54, 2.23, 7.56], [4.61, 6.53, 7.59], [2.45, 6.98, 7.45], [-0.66, 1.96, 7.76], [-1.24, 4.17, 7.74], [2.27, 0.02, 7.8], [1.72, 5.35, 8.9], [5.25, 7.83, 9.14], [5.25, 0.82, 9.2], [4.04, 5.23, 9.18], [4.41, 3.0, 9.29], [-1.72, 7.27, 9.21], [6.6, 3.38, 9.43], [2.09, 3.11, 9.48], [-0.47, 5.4, 9.44], [7.48, 1.26, 9.54], [-0.73, 8.54, 10.85], [4.38, 6.63, 10.97], [2.06, 6.44, 10.92], [-0.46, 2.31, 11.12], [-1.51, 4.33, 11.19], [4.58, 0.0, 11.2], [6.59, 6.34, 11.25], [4.05, 2.21, 11.42], [1.74, 2.03, 11.42], [6.85, 0.08, 11.51], [-1.33, 7.42, 12.81], [6.58, 3.24, 12.89], [4.05, 5.59, 12.9], [-0.47, 5.26, 12.97], [1.73, 5.68, 13.05], [7.84, 1.36, 13.05], [2.06, 3.47, 13.13], [0.86, 7.84, 13.21], [0.86, 0.81, 13.22], [4.38, 3.38, 13.29], [3.92, 8.64, 14.6], [7.44, 4.46, 14.68], [-2.33, 6.71, 14.68], [3.78, 1.84, 14.84], [4.58, 6.48, 14.92], [1.53, 2.16, 14.92], [-0.73, 2.48, 15.0], [2.33, 6.25, 15.16], [1.73, 8.5, 15.17], [5.25, 4.33, 15.24], [7.84, 0.94, 16.55], [2.19, 3.52, 16.63], [-0.86, 5.12, 16.64], [0.99, 0.85, 16.71], [-1.73, 7.28, 16.79], [4.38, 2.96, 16.79], [0.47, 7.7, 16.88], [5.12, 7.38, 16.95], [5.64, 1.08, 16.96], [1.33, 5.54, 17.04], [5.38, 4.23, 18.35], [1.33, 2.3, 18.42], [8.17, 2.12, 18.43], [2.58, 6.62, 18.58], [4.58, 0.0, 18.67], [-1.53, 4.32, 18.67], [3.53, 2.02, 18.75], [-2.06, 6.52, 18.9], [4.78, 6.34, 18.91], [0.73, 4.41, 18.98], [4.77, 3.1, 20.33], [0.46, 7.57, 20.39], [1.01, 1.27, 20.39], [5.62, 0.93, 20.5], [7.83, 1.34, 20.5], [1.72, 5.68, 20.53], [5.11, 7.79, 20.59], [6.99, 3.51, 20.66], [3.9, 5.14, 20.66], [-1.75, 7.71, 20.76], [0.84, 4.3, 22.12], [4.32, 0.13, 22.2], [3.7, 2.3, 22.15], [6.8, 6.18, 22.34], [1.5, 2.13, 22.45], [4.51, 6.47, 22.41], [2.28, 6.86, 22.48], [8.48, 1.76, 22.62], [-1.38, 4.17, 22.61], [-0.92, 8.58, 22.77], [1.72, 5.26, 24.0], [5.2, 7.71, 24.46], [5.11, 0.76, 24.39], [3.82, 4.94, 23.63], [4.34, 2.99, 24.24], [-1.8, 7.23, 24.22], [6.4, 3.04, 23.69], [2.03, 3.09, 24.55], [-0.59, 5.4, 24.57], [7.3, 1.17, 24.32], [7.56, 1.19, 48.09], [5.4, 7.77, 48.8], [5.37, 1.37, 48.68], [-1.53, 7.73, 48.05], [4.74, 0.48, 46.58], [-0.6, 2.56, 46.43], [2.44, 0.43, 46.41], [4.83, 6.96, 46.53], [-1.37, 8.02, 44.45], [5.49, 1.46, 44.47], [5.5, 7.98, 44.47], [7.86, 1.54, 44.38], [4.76, 6.96, 42.48], [2.45, 0.41, 42.43], [-0.59, 2.6, 42.43], [4.8, 0.47, 42.38], [7.83, 1.56, 40.46], [5.51, 7.96, 40.41], [5.53, 1.51, 40.41], [-1.3, 8.03, 40.36], [4.78, 0.47, 38.44], [-0.59, 2.56, 38.4], [2.48, 0.43, 38.39], [4.82, 6.94, 38.35], [-1.32, 8.03, 36.42], [5.53, 1.47, 36.38], [5.54, 7.98, 36.37], [7.88, 1.53, 36.33], [4.8, 6.94, 34.41], [2.48, 0.39, 34.36], [-0.56, 2.58, 34.36], [4.83, 0.45, 34.31], [7.86, 1.53, 32.39], [5.54, 7.94, 32.34], [5.56, 1.49, 32.34], [4.84, 3.68, 32.29], [4.81, 0.49, 30.32], [-0.57, 2.55, 30.35], [2.51, 0.42, 30.35], [4.85, 6.92, 30.26], [-1.32, 8.04, 28.41], [5.48, 1.46, 28.18], [5.54, 7.96, 28.27], [7.85, 1.5, 28.34], [4.74, 6.92, 26.28], [5.55, 4.71, 26.25], [-0.6, 2.49, 26.37], [4.67, 0.18, 26.2], [1.45, 5.51, 48.09], [2.34, 3.45, 48.8], [-0.74, 5.69, 48.68], [4.58, 3.41, 48.05], [-1.37, 4.8, 46.58], [2.46, 6.89, 46.43], [5.5, 4.75, 46.41], [1.78, 2.64, 46.53], [4.75, 3.7, 44.45], [-0.62, 5.78, 44.47], [2.44, 3.65, 44.47], [1.75, 5.86, 44.38], [1.71, 2.64, 42.48], [5.5, 4.73, 42.43], [2.46, 6.92, 42.43], [-1.31, 4.79, 42.38], [1.72, 5.88, 40.46], [2.46, 3.64, 40.41], [-0.59, 5.83, 40.41], [4.81, 3.7, 40.36], [-1.33, 4.79, 38.44], [2.46, 6.88, 38.4], [5.53, 4.75, 38.39], [1.76, 2.62, 38.35], [4.79, 3.71, 36.42], [-0.58, 5.79, 36.38], [2.49, 3.66, 36.37], [1.77, 5.85, 36.33], [1.74, 2.62, 34.41], [5.53, 4.71, 34.36], [2.49, 6.9, 34.36], [-1.28, 4.77, 34.31], [1.75, 5.86, 32.39], [2.49, 3.62, 32.34], [-0.55, 5.81, 32.34], [-1.27, 8.0, 32.29], [-1.3, 4.79, 30.36], [2.5, 6.89, 30.36], [5.57, 4.73, 30.35], [1.8, 2.6, 30.25], [4.87, 3.77, 28.35], [-0.54, 5.8, 28.31], [2.54, 3.63, 28.27], [1.82, 5.82, 28.33], [1.67, 2.53, 26.35], [2.32, 0.27, 26.27], [2.46, 6.72, 26.3], [-1.24, 4.68, 26.29]], "largest_force_eV_per_A": 0.049}, "run_times": ["structure search with the learned potential PET-MAD and D3 (196 atoms): 502 s on 16 vCPUs (AMD EPYC).", "r²SCAN+rVV10 potentials and edges of a bulk crystal in our DFT code, 2 runs (4 to 40 atoms): 7 to 9 s each on 16 vCPUs (AMD EPYC, Intel Xeon).", "HSE06 band edges of a bulk crystal in our DFT code (40 atoms): 12 s on 60 vCPUs (AMD EPYC).", "HSE06 band edges of a bulk crystal in our DFT code (4 atoms): 6 s on 16 vCPUs (AMD EPYC).", "r²SCAN+rVV10 relaxation of a slab in our DFT code, 5 runs (96 to 196 atoms): 45 to 747 s each on 16 vCPUs (AMD EPYC, Intel Xeon).", "r²SCAN+rVV10 single point of a slab in our DFT code, 2 runs (196 atoms): 355 to 358 s each on 60 vCPUs (AMD EPYC, Intel Xeon).", "r²SCAN+rVV10 single point of a slab in our DFT code, 3 runs (96 to 100 atoms): 70 to 114 s each on 16 vCPUs (AMD EPYC)."]}